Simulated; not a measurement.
{"formula": "CsLa(NH2)4", "space_group": "Cc", "property": "effective masses", "method": {"name": "r²SCAN without spin–orbit coupling or phonons, as the bare bands' conductivity masses, averaged over each edge's carriers at 300 K", "program": "The DFT code and BoltzTraP2 26.3.1", "known_error": "We have no test on bands as narrow as its holes', whose masses depend strongly on the functional, and whose real carriers often hop as small polarons, while in our tests the electrons' masses of 12 semiconductors were 8% off HSE06's."}, "notes": ["A carrier's mass is the harmonic mean over directions.", "The distance to the next band is the least at one k-point, among the states within 0.1 eV of the edge.", "Coordinates of k are in the reciprocal axes of the conventional cell.", "The remaining notes are on the crystal's structure and ground state.", "The gap in r²SCAN is typically 20 to 30% too narrow, by our tests."], "values": {"electron_mass_mₑ": 0.5, "electron_masses_by_direction_mₑ": {"at 6° from a": 0.5, "across that direction": 0.49}, "electron_density_of_states_mass_mₑ": 0.49, "effective_density_of_conduction_states_at_300_K_per_cm3": 8.5e+18, "conduction_bottom_at": "Γ", "distance_to_the_next_conduction_band_eV": 1.2, "hole_mass_mₑ": 7.2, "hole_masses_by_direction_mₑ": {"along b": 5.2, "at 14° from the normal to the bc plane": 7.3, "at 14° from c": 12}, "hole_density_of_states_mass_mₑ": 8.3, "effective_density_of_valence_states_at_300_K_per_cm3": 6e+20, "valence_top_at": "zone-boundary point k = (0, 1, 0)", "distance_to_the_next_valence_band_eV": 0.0}, "structure": {"cell": {"a": 7.368, "b": 18.377, "c": 6.04, "beta": 112.4}, "sites": [["Cs", "4a", 0, 0.1889, 0], ["La", "4a", -0.014, 0.4288, 0.9968], ["N", "4a", 0.1839, 0.4572, 0.4355], ["N", "4a", 0.2231, 0.3414, 0.9326], ["N", "4a", 0.2814, 0.041, 0.0626], ["N", "4a", 0.278, 0.1649, 0.5843], ["H", "4a", 0.1372, 0.1798, 0.5526], ["H", "4a", 0.1489, 0.0159, 1.0199], ["H", "4a", 0.2124, 0.303, 0.8065], ["H", "4a", 0.1856, 0.4247, 0.5737], ["H", "4a", 0.2694, 0.0698, 0.9128], ["H", "4a", 0.3236, 0.4766, 0.4867], ["H", "4a", 0.353, 0.1801, 0.7587], ["H", "4a", 0.3484, 0.369, 0.9502]], "relaxed_in": "r²SCAN", "starting_structure": "a guess, made by putting other elements into another crystal's structure, and relaxing or resizing it with learned potentials"}, "ground_state": {"method": "r²SCAN", "program": "dft", "energy_above_hull_meV_per_atom": 0, "magnetic_order": "none"}, "run_times": {"this_property": ["r²SCAN single point with band energies, 5 runs (28 atoms, 24 k-points): from 15 s (bands at 124 k-points) to 48 s (bands at 238 k-points) on 16 vCPUs (AMD EPYC), summing to 2.5 min.", "BoltzTraP2, band interpolation and Boltzmann transport (28 atoms, 7 bands, 376 irreducible k-points): 5 s on 4 vCPUs (AMD EPYC).", "Together these used 41 vCPU-minutes."]}}